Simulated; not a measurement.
{"material": "P4/mmm TiAl(101) on Ia-3 Gd₂O₃(110)", "family": "metals on semiconductors and insulators", "design": {"substrate": "Gd2O3", "film": "TiAl", "fit": 1}, "method": "One abrupt interface between two stoichiometric slabs in vacuum, at 0 K, with the film strained to the substrate. Indices are on the axes of each space group's standard setting. Each crystal was relaxed beforehand in r²SCAN+rVV10 in VASP. The learned potential PET-MAD ranked its faces and endings, and with D3 chose the arrangement, and but for magnetic metals and some other magnets set the film's thinning and inner displacements and each slab's far face, which DFT holds as they are. r²SCAN+rVV10 in our DFT code (PAW, 480 eV, dipole correction) relaxed up to 6 Å on each side of the interface, and the same atoms of each slab alone, for up to three pairs of endings. The values are those of the pair with the highest work of separation less the cost of its two cuts, which is the potential's less what the bare slabs gain in DFT. Band edges are those of the unstrained bulk crystals in HSE06, plus any spin–orbit shift from r²SCAN in VASP, lined up by the atoms' potentials in each slab's middle, and followed to the interface along any field there.", "check_against_measurements": {"summary": "The barriers were compared with published measurements on 249 pairs, whatever face was measured and with a pair's two barriers related by its measured gap, and were 0.45 eV off for electrons and 0.53 for holes (root mean square), with the largest misses on wide gaps. Their differences between two substrates under one metal beat predicting none, though for electrons only narrowly without the gaps of over 5 eV, but those between two metals on one substrate didn't: they were 0.44 eV off against 0.38, though 70% of those measured at 0.2 eV or more had the right sign. The works were compared with those of 62 pairs, mostly from liquid drops on ceramics or glass and then raised by 28% (the median by which the solid metals' calculated surface energies exceed their liquids' measured surface tensions), and were 0.76 J/m² too high on average, most of all on nitrides, SiC and diamond, and their differences were worse than predicting none (1.04 against 0.54 J/m²). The dipole is unchecked. Where two metals' barriers were calculated to differ by 0.65 eV or more, the measured difference was typically a third of that, so a ranking of metals is the calculation's, and may not hold in real contacts. The 25 electron barriers that were calculated at 0.6 eV or less, with 1.5 eV or more for holes, were 0.5 eV too low on average. About a fifth of the library was added after this comparison: most of its magnets, ordered alloys and semimetals, every crystal of over 24 atoms, and those with Pr, Nd or a noble gas. Eleven electron barriers with those metals, seven of them Cr's, were then 0.77 eV off, or 0.43 without Cr on BN, which was 2.2 eV too low. Three more were stopped unfinished.", "properties": {"electron barrier": {"bar": "missed, with an error in a change of substrate of 0.63 eV, against a bar of 0.40 and 1.31 for predicting no change", "least_change_taken_as_resolved": "0.65 eV"}, "hole barrier": {"bar": "missed, with an error in a change of substrate of 0.80 eV, against a bar of 0.40 and 1.71 for predicting no change", "least_change_taken_as_resolved": "0.8 eV"}}, "failed": {"a barrier's change between two metals on one substrate": "an error of 0.44 eV, against a bar of 0.40 and 0.38 for predicting no change", "work of separation": "an error in a change of 1.04 J/m², against a bar of 0.45 and 0.54 for predicting no change"}}, "known_limit": "Against measurements of liquid metals on crystals with a gap, this method's works of separation did worse than predicting no change. They are those of ideal, clean faces, and can be many times the measured ones, above all on diamond, SiC and nitrides. Where our DFT code holds a lanthanide's 4f shell in the core, it uses pslibrary's PAW files with an added f projector. That projector was set by agreement with VASP, so a repeat in VASP isn't wholly independent.", "warnings": ["The 4f electrons of Gd are held in the core, as for a trivalent atom, by pslibrary's PAW files with an added f projector that was set by agreement with VASP.", "Only those faces of Gd₂O₃ that have small cells were tried, so it may have one of lower energy.", "Nothing tests how far the two crystals would react in time, or whether this interface could be grown. Other faces, endings or oxygen contents can give very different values."], "substrate": {"formula": "Gd2O3", "space_group": "Ia-3", "lattice_lengths_A": [10.717, 10.717, 10.717], "face": "(110)", "cells_in_the_ending": 1, "outer_planes_before_relaxing": "Gd₃O₃, GdO₃ at 0.4 Å, GdO₃ at 1.9 Å, Gd₃O₂ at 2.2 Å", "on_the_relaxed_bare_face": "each element's outermost atom lies at a depth of 0.0 Å for O and 0.0 Å for Gd", "hse06_gap_eV": 5.39, "r2scan_rvv10_gap_without_spin_orbit_coupling_eV": 4.34, "spin_orbit_coupling_included": true, "bare_ionisation_energy_eV": 5.69, "bare_electron_affinity_eV": 0.29}, "film": {"formula": "TiAl", "space_group": "P4/mmm", "lattice_lengths_A": [2.806, 2.806, 4.061], "face": "(101)", "cells_in_the_ending": 1, "outer_planes_before_relaxing": "TiAl, TiAl at 2.3 Å", "on_the_relaxed_bare_face": "each element's outermost atom lies at a depth of 0.0 Å for Al and 0.2 Å for Ti", "note": "The lattice lengths are the unstrained crystal's, and the bare levels the strained film's.", "bare_work_function_eV": 4.37}, "fit": "12 cells of TiAl(101) on 2 of Gd₂O₃(110), with [010] along [001], in 162.4 Å² and 320 atoms; the film is strained by +2.3% and −4.5% in the plane and +0.8% along its normal", "values": {"electron_barrier_eV": 1.46, "hole_barrier_eV": 3.93, "work_of_separation_J_per_m2": 1.39, "shortest_distance_across_A": 1.84, "interface_dipole_eV": 2.62}, "standard_errors": {"work_of_separation_J_per_m2": 0.03, "electron_barrier_eV": 0.19, "hole_barrier_eV": 0.19, "interface_dipole_eV": 0.09, "shortest_distance_across_A": 0.03}, "definitions": {"electron_barrier_eV": "The substrate's conduction edge less the Fermi level.", "hole_barrier_eV": "The Fermi level less the substrate's valence edge.", "work_of_separation_J_per_m2": "The energy to part the interface into two relaxed slabs, with the film still strained.", "shortest_distance_across_A": "The shortest distance between an atom of the substrate and one of the film.", "interface_dipole_eV": "How far joining raises the film's levels against the substrate's, from where a common vacuum level puts them.", "standard_errors": "Rough allowances for tied endings, a field in a slab, charge in r²SCAN's bands or a semimetal's gap on the k-mesh. They aren't statistical, and leave out the method's own error."}, "search": ["the learned potential PET-MAD, with D3's dispersion, relaxed 32 placings of 2 pairs of endings, and has a work of separation of 1.42 J/m² for this one", "Gd₂O₃ ends, before relaxing and in one cell of its face, in Gd₃O₃, GdO₃ at 0.4 Å, GdO₃ at 1.9 Å, Gd₃O₂ at 2.2 Å", "TiAl ends, before relaxing and in one cell of its face, in TiAl, TiAl at 2.3 Å", "TiAl's (101) is (111) on the fcc-like axes that are often used for it", "the potential has no spin, and was given Y in place of Gd"], "other_endings": ["in the same DFT with Gd₂O₃ ending in GdO₃, Gd₃O₂ at 0.4 Å, O at 0.6 Å, Gd₃O₃ at 2.1 Å, which ranks 0.06 J/m² behind: electron barrier 1.08 eV, hole barrier 4.31 eV, dipole +2.79 eV and work of separation 1.33 J/m², with a bare ionisation energy of 5.90 eV for Gd₂O₃ and Al–O nearest across (its joined cell's furthest atom, of O, moved 1.56 Å; less sure, for a rearranged joined cell and the start of a reaction or of mixing)", "another pair of endings ties with the first, in this ranking or in the potential's alone, so its values could have come first"], "bonding": "shortest distance across 1.84 Å (Ti–O, the film's atom first); contacts within 1.17 times their covalent radii and 0.7 Å of both atoms' shortest: Ti–O 3.7 per nm² at 1.84–2.02 Å, Al–O 1.2 per nm² at 1.89–1.91 Å, Al–Gd 5.5 per nm² at 2.91–3.47 Å, Ti–Gd 3.1 per nm² at 3.08–3.51 Å", "structure": {"cell_A": [[6.187, 8.75, 0.0], [-12.375, 8.75, 0.0], [0.0, 0.0, 43.2]], "symbols": "O Gd O O Gd Gd O O Gd O Gd O O O Gd Gd O O O Gd O Gd O O Gd Gd O O Gd O Gd O O O Gd Gd O O O Gd O Gd O O Gd Gd O O Gd O Gd O O O Gd Gd O O O Gd O Gd O O Gd Gd O O Gd O Gd O O O Gd Gd O O O Gd O Gd O O Gd Gd O O Gd O Gd O O O Gd Gd O O O Gd O Gd O O Gd Gd O O Gd O Gd O O O Gd Gd O O O Gd O Gd O O Gd Gd O O Gd O Gd O O O Gd Gd O O O Gd O Gd O O Gd Gd O O Gd O Gd O O O Gd Gd O O O Gd O Gd O O Gd Gd O O Gd O Gd O O O Gd Gd O O O Gd O Gd O O Gd Gd O O Gd O Gd O O O Gd Gd O O O Gd Ti Al Ti Al Ti Al Ti Al Ti Al Ti Al Ti Al Ti Al Ti Al Ti Al Ti Al Ti Al Ti Al Ti Al Ti Al Ti Al Ti Al Ti Al Ti Al Ti Al Ti Al Ti Al Ti Al Ti Al Ti Al Ti Al Ti Al Ti Al Ti Al Ti Al Ti Al Ti Al Ti Al Ti Al Ti Al Ti Al Ti Al Ti Al Ti Al Ti Al Ti Al Ti Al Ti Al Ti Al Ti Al Ti Al Ti Al Ti Al Ti Al Ti Al Ti Al Ti Al Ti Al Ti Al Ti Al Ti Al Ti Al Ti Al Ti Al Ti Al", "substrate_atoms": 200, "positions_from_the_learned_potential_A": [[0.88, 4.3, 7.09], [-8.03, 8.96, 7.29], [-8.52, 11.08, 7.16], [-5.66, 14.73, 7.32], [1.56, 2.26, 7.47], [4.66, 6.6, 7.48], [2.48, 7.08, 7.37], [-3.74, 10.77, 7.66], [-1.24, 4.23, 7.63], [-10.09, 8.77, 7.69], [1.75, 5.41, 8.79], [5.31, 7.93, 9.0], [-7.05, 9.6, 9.07], [-8.29, 14.04, 9.06], [-7.91, 11.79, 9.17], [-1.75, 7.35, 9.08], [-5.69, 12.17, 9.3], [2.13, 3.16, 9.37], [-0.47, 5.47, 9.31], [-4.81, 10.03, 9.4], [-0.74, 8.64, 10.71], [4.43, 6.73, 10.84], [2.1, 6.54, 10.79], [-0.47, 2.34, 10.97], [-1.54, 4.38, 11.05], [-7.74, 8.75, 11.06], [-5.71, 15.17, 11.11], [-8.28, 10.97, 11.28], [-10.62, 10.79, 11.28], [-5.44, 8.83, 11.37], [-1.35, 7.52, 12.65], [-5.7, 12.02, 12.72], [-8.27, 14.39, 12.73], [-0.49, 5.32, 12.82], [1.74, 5.74, 12.89], [-4.45, 10.12, 12.89], [2.08, 3.5, 12.96], [0.86, 7.94, 13.04], [-11.52, 9.57, 13.05], [-7.93, 12.17, 13.12], [3.95, 8.74, 14.46], [-4.83, 13.26, 14.54], [-2.35, 6.8, 14.56], [-8.54, 10.62, 14.69], [-7.73, 15.31, 14.78], [1.55, 2.19, 14.78], [-0.74, 2.5, 14.88], [2.35, 6.32, 15.01], [1.74, 8.61, 15.02], [-7.04, 13.13, 15.1], [-4.45, 9.71, 16.44], [2.24, 3.55, 16.51], [-0.86, 5.19, 16.52], [-11.36, 9.63, 16.6], [-1.74, 7.38, 16.68], [-7.93, 11.76, 16.68], [0.49, 7.81, 16.75], [5.18, 7.49, 16.83], [-6.68, 9.86, 16.84], [1.35, 5.61, 16.91], [-6.93, 13.05, 18.25], [1.35, 2.32, 18.33], [-4.1, 10.89, 18.35], [2.6, 6.7, 18.48], [-7.73, 8.75, 18.57], [-1.55, 4.38, 18.57], [-8.79, 10.8, 18.66], [-2.08, 6.61, 18.8], [-7.54, 15.18, 18.81], [0.74, 4.45, 18.89], [-7.52, 11.9, 20.19], [0.46, 7.65, 20.22], [-11.33, 9.95, 20.25], [-6.68, 9.7, 20.42], [-4.44, 10.13, 20.42], [1.76, 5.77, 20.35], [5.21, 7.87, 20.54], [-5.3, 12.36, 20.7], [-8.41, 13.94, 20.56], [-1.76, 7.82, 20.59], [0.95, 4.39, 21.95], [-7.99, 8.84, 22.09], [-8.55, 11.06, 22.09], [-5.47, 14.99, 22.39], [-10.81, 10.94, 22.2], [4.59, 6.52, 22.29], [2.38, 6.94, 22.28], [-3.82, 10.78, 22.55], [-1.23, 4.31, 22.48], [-10.23, 8.75, 22.69], [1.81, 5.43, 23.78], [5.01, 7.77, 24.26], [-7.16, 9.44, 24.26], [-8.41, 13.73, 23.63], [-8.04, 11.76, 24.14], [-1.78, 7.44, 23.98], [-5.7, 11.89, 24.51], [1.8, 3.13, 24.33], [-0.37, 5.72, 24.23], [-4.89, 9.71, 24.1], [-2.22, 13.05, 7.09], [1.25, 8.96, 7.29], [0.76, 11.08, 7.16], [-2.57, 5.98, 7.32], [-1.53, 11.01, 7.47], [-4.62, 6.6, 7.48], [-6.8, 7.08, 7.37], [-0.64, 2.02, 7.66], [-4.33, 12.98, 7.63], [-0.81, 8.77, 7.69], [-7.53, 5.41, 8.79], [-3.97, 7.93, 9.0], [2.23, 9.6, 9.07], [-5.19, 5.29, 9.06], [1.38, 11.79, 9.17], [-4.84, 16.1, 9.08], [-2.6, 3.42, 9.3], [-0.96, 11.91, 9.37], [-3.56, 14.22, 9.31], [-1.72, 1.28, 9.4], [-10.02, 8.64, 10.71], [-4.85, 6.73, 10.84], [-7.18, 6.54, 10.79], [-3.56, 11.09, 10.97], [-4.63, 13.13, 11.05], [1.54, 8.75, 11.06], [-2.62, 6.42, 11.11], [1.0, 10.97, 11.28], [-1.34, 10.79, 11.28], [3.84, 8.83, 11.37], [-10.63, 7.52, 12.65], [-2.6, 3.27, 12.72], [-5.18, 5.64, 12.73], [-3.58, 14.07, 12.82], [-7.54, 5.74, 12.89], [-1.35, 1.37, 12.89], [-1.01, 12.25, 12.96], [-8.43, 7.94, 13.04], [-2.24, 9.57, 13.05], [-4.83, 3.42, 13.12], [-5.33, 8.74, 14.46], [-1.74, 4.51, 14.54], [-5.45, 15.55, 14.56], [0.74, 10.62, 14.69], [-4.64, 6.56, 14.78], [-1.55, 10.94, 14.78], [-3.83, 11.25, 14.88], [-6.93, 6.32, 15.01], [-7.54, 8.61, 15.02], [-3.95, 4.38, 15.1], [-1.35, 0.96, 16.44], [-0.86, 12.3, 16.51], [-3.95, 13.94, 16.52], [-2.08, 9.63, 16.6], [-4.83, 16.13, 16.68], [1.35, 11.76, 16.68], [-8.79, 7.81, 16.75], [-4.1, 7.49, 16.83], [2.6, 9.86, 16.84], [-7.93, 5.61, 16.91], [-3.83, 4.3, 18.25], [-1.74, 11.07, 18.33], [-1.01, 2.14, 18.35], [-6.68, 6.7, 18.48], [1.55, 8.75, 18.57], [-4.64, 13.13, 18.57], [0.49, 10.8, 18.66], [-5.18, 15.36, 18.8], [-4.45, 6.43, 18.81], [-2.35, 13.2, 18.89], [-4.44, 3.15, 20.13], [-8.8, 7.64, 20.33], [-2.11, 10.07, 20.34], [2.63, 9.71, 20.28], [-1.38, 1.36, 20.36], [-7.54, 5.73, 20.42], [-4.1, 7.9, 20.47], [-2.22, 3.55, 20.61], [-5.37, 5.18, 20.54], [-4.86, 16.51, 20.67], [-2.22, 13.15, 22.3], [1.34, 8.89, 21.96], [0.64, 11.16, 21.93], [-2.31, 6.21, 22.13], [-1.51, 10.88, 22.37], [-4.61, 6.46, 22.24], [-6.89, 6.93, 22.41], [-0.62, 2.01, 22.38], [-4.46, 12.95, 22.74], [-0.86, 8.74, 22.55], [-7.4, 5.49, 23.98], [-3.87, 7.93, 23.64], [2.57, 9.77, 23.49], [-5.32, 4.99, 23.75], [1.61, 11.71, 23.91], [-4.99, 16.21, 24.19], [-2.32, 3.47, 24.21], [-0.45, 10.97, 24.52], [-3.63, 14.44, 24.71], [-1.66, 1.27, 24.08], [1.51, 6.24, 35.99], [0.23, 8.78, 36.11], [-1.31, 8.24, 33.69], [1.52, 7.87, 33.72], [-0.01, 7.31, 31.39], [2.83, 6.94, 31.39], [1.21, 6.4, 29.07], [0.02, 8.96, 29.04], [-1.62, 8.36, 27.01], [1.25, 8.0, 26.64], [-6.74, 12.08, 35.99], [-8.02, 14.62, 36.11], [2.81, 5.32, 33.69], [-6.72, 13.7, 33.72], [-8.26, 13.14, 31.39], [-5.42, 12.78, 31.39], [-6.98, 12.26, 29.12], [4.12, 6.05, 29.08], [2.56, 5.52, 26.92], [-6.99, 13.95, 26.85], [-2.62, 9.16, 35.99], [-3.89, 11.7, 36.11], [-5.44, 11.15, 33.69], [-2.6, 10.79, 33.72], [-4.13, 10.23, 31.39], [-1.3, 9.86, 31.39], [-2.86, 9.33, 29.15], [-4.14, 11.87, 28.97], [-5.74, 11.51, 26.49], [-2.95, 10.98, 26.73], [3.05, 8.43, 35.99], [1.78, 10.97, 36.11], [0.24, 10.42, 33.69], [3.07, 10.06, 33.72], [1.54, 9.5, 31.39], [4.38, 9.13, 31.39], [2.85, 8.54, 29.0], [1.51, 11.13, 29.07], [-0.21, 10.63, 26.28], [2.76, 10.25, 26.79], [-5.2, 14.27, 35.99], [-6.47, 16.8, 36.11], [4.36, 7.51, 33.69], [-5.18, 15.89, 33.72], [-6.71, 15.33, 31.39], [-3.87, 14.97, 31.39], [-5.38, 14.39, 29.15], [5.62, 8.24, 29.14], [4.32, 7.66, 26.09], [-5.49, 16.11, 27.07], [-1.07, 11.35, 35.99], [-2.34, 13.89, 36.11], [-3.89, 13.34, 33.69], [-1.05, 12.98, 33.72], [-2.58, 12.41, 31.39], [0.25, 12.05, 31.39], [-1.29, 11.47, 29.05], [-2.61, 14.07, 29.06], [-4.12, 13.68, 26.47], [-1.35, 13.17, 26.93], [-1.59, 1.87, 35.99], [-2.86, 4.41, 36.11], [-4.4, 3.86, 33.69], [-1.57, 3.5, 33.72], [-3.1, 2.93, 31.39], [-0.26, 2.57, 31.39], [-1.86, 2.07, 29.11], [-3.13, 4.58, 29.11], [-4.75, 4.13, 26.96], [-2.0, 3.65, 26.08], [-9.84, 7.7, 35.99], [-11.11, 10.24, 36.11], [-0.28, 0.94, 33.69], [-9.82, 9.33, 33.72], [-11.35, 8.77, 31.39], [-8.51, 8.4, 31.39], [-10.08, 7.87, 29.14], [1.02, 1.69, 29.05], [-0.6, 1.15, 26.98], [-10.08, 9.45, 26.75], [-5.71, 4.79, 35.99], [-6.98, 7.33, 36.11], [-8.53, 6.78, 33.69], [-5.69, 6.41, 33.72], [-7.23, 5.85, 31.39], [-4.39, 5.49, 31.39], [-5.97, 4.97, 29.14], [-7.24, 7.52, 29.01], [-8.86, 6.97, 26.76], [-6.02, 6.67, 26.76], [-0.04, 4.06, 35.99], [-1.31, 6.6, 36.11], [-2.86, 6.05, 33.69], [-0.02, 5.68, 33.72], [-1.55, 5.12, 31.39], [1.28, 4.76, 31.39], [-0.32, 4.22, 28.76], [-1.57, 6.75, 29.15], [-3.1, 6.24, 26.92], [-0.27, 5.83, 26.17], [-8.29, 9.89, 35.99], [-9.56, 12.43, 36.11], [1.27, 3.13, 33.69], [-8.27, 11.52, 33.72], [-9.8, 10.96, 31.39], [-6.97, 10.59, 31.39], [-8.5, 10.01, 29.1], [2.52, 3.86, 29.09], [1.22, 3.18, 26.09], [-8.52, 11.69, 27.0], [-4.17, 6.97, 35.99], [-5.44, 9.51, 36.11], [-6.98, 8.97, 33.69], [-4.15, 8.6, 33.72], [-5.68, 8.04, 31.39], [-2.84, 7.67, 31.39], [-4.39, 7.14, 29.13], [-5.72, 9.72, 29.01], [-7.34, 9.18, 26.16], [-4.44, 8.81, 26.9]], "relaxed_positions_A": [[0.88, 4.3, 7.09], [-8.03, 8.96, 7.29], [-8.52, 11.08, 7.16], [-5.66, 14.73, 7.32], [1.56, 2.26, 7.47], [4.66, 6.6, 7.48], [2.48, 7.08, 7.37], [-3.74, 10.77, 7.66], [-1.24, 4.23, 7.63], [-10.09, 8.77, 7.69], [1.75, 5.41, 8.79], [5.31, 7.93, 9.0], [-7.05, 9.6, 9.07], [-8.29, 14.04, 9.06], [-7.91, 11.79, 9.17], [-1.75, 7.35, 9.08], [-5.69, 12.17, 9.3], [2.13, 3.16, 9.37], [-0.47, 5.47, 9.31], [-4.81, 10.03, 9.4], [-0.74, 8.64, 10.71], [4.43, 6.73, 10.84], [2.1, 6.54, 10.79], [-0.47, 2.34, 10.97], [-1.54, 4.38, 11.05], [-7.74, 8.75, 11.06], [-5.71, 15.17, 11.11], [-8.28, 10.97, 11.28], [-10.62, 10.79, 11.28], [-5.44, 8.83, 11.37], [-1.35, 7.52, 12.65], [-5.7, 12.02, 12.72], [-8.27, 14.39, 12.73], [-0.49, 5.32, 12.82], [1.74, 5.74, 12.89], [-4.45, 10.12, 12.89], [2.08, 3.5, 12.96], [0.86, 7.94, 13.04], [-11.52, 9.57, 13.05], [-7.93, 12.17, 13.12], [3.95, 8.74, 14.46], [-4.83, 13.26, 14.54], [-2.35, 6.8, 14.56], [-8.54, 10.62, 14.69], [-7.73, 15.31, 14.78], [1.55, 2.19, 14.78], [-0.74, 2.5, 14.88], [2.35, 6.32, 15.01], [1.74, 8.61, 15.02], [-7.04, 13.13, 15.1], [-4.45, 9.71, 16.44], [2.24, 3.55, 16.51], [-0.86, 5.19, 16.52], [-11.36, 9.63, 16.6], [-1.74, 7.38, 16.68], [-7.93, 11.76, 16.68], [0.49, 7.81, 16.75], [5.18, 7.49, 16.83], [-6.68, 9.86, 16.84], [1.35, 5.61, 16.91], [-6.93, 13.05, 18.25], [1.35, 2.32, 18.33], [-4.1, 10.89, 18.35], [2.6, 6.7, 18.48], [-7.73, 8.75, 18.57], [-1.55, 4.38, 18.57], [-8.79, 10.8, 18.66], [-2.08, 6.61, 18.8], [-7.54, 15.18, 18.81], [0.74, 4.45, 18.89], [-7.51, 11.91, 20.26], [0.46, 7.64, 20.24], [-11.33, 9.97, 20.28], [-6.67, 9.7, 20.44], [-4.43, 10.16, 20.5], [1.76, 5.78, 20.43], [5.21, 7.87, 20.54], [-5.3, 12.39, 20.72], [-8.41, 13.96, 20.59], [-1.77, 7.83, 20.67], [0.96, 4.41, 22.04], [-7.96, 8.86, 22.17], [-8.5, 11.09, 22.16], [-5.44, 15.05, 22.45], [-10.77, 10.97, 22.28], [4.61, 6.57, 22.38], [2.37, 6.94, 22.36], [-3.86, 10.82, 22.63], [-1.22, 4.3, 22.6], [-10.2, 8.77, 22.74], [1.83, 5.43, 23.93], [5.04, 7.76, 24.4], [-7.12, 9.41, 24.36], [-8.37, 13.7, 23.66], [-8.04, 11.72, 24.29], [-1.79, 7.45, 24.11], [-5.72, 11.93, 24.69], [1.81, 3.13, 24.41], [-0.39, 5.68, 24.36], [-4.86, 9.73, 24.28], [-2.22, 13.05, 7.09], [1.25, 8.96, 7.29], [0.76, 11.08, 7.16], [-2.57, 5.98, 7.32], [-1.53, 11.01, 7.47], [-4.62, 6.6, 7.48], [-6.8, 7.08, 7.37], [-0.64, 2.02, 7.66], [-4.33, 12.98, 7.63], [-0.81, 8.77, 7.69], [-7.53, 5.41, 8.79], [-3.97, 7.93, 9.0], [2.23, 9.6, 9.07], [-5.19, 5.29, 9.06], [1.38, 11.79, 9.17], [-4.84, 16.1, 9.08], [-2.6, 3.42, 9.3], [-0.96, 11.91, 9.37], [-3.56, 14.22, 9.31], [-1.72, 1.28, 9.4], [-10.02, 8.64, 10.71], [-4.85, 6.73, 10.84], [-7.18, 6.54, 10.79], [-3.56, 11.09, 10.97], [-4.63, 13.13, 11.05], [1.54, 8.75, 11.06], [-2.62, 6.42, 11.11], [1.0, 10.97, 11.28], [-1.34, 10.79, 11.28], [3.84, 8.83, 11.37], [-10.63, 7.52, 12.65], [-2.6, 3.27, 12.72], [-5.18, 5.64, 12.73], [-3.58, 14.07, 12.82], [-7.54, 5.74, 12.89], [-1.35, 1.37, 12.89], [-1.01, 12.25, 12.96], [-8.43, 7.94, 13.04], [-2.24, 9.57, 13.05], [-4.83, 3.42, 13.12], [-5.33, 8.74, 14.46], [-1.74, 4.51, 14.54], [-5.45, 15.55, 14.56], [0.74, 10.62, 14.69], [-4.64, 6.56, 14.78], [-1.55, 10.94, 14.78], [-3.83, 11.25, 14.88], [-6.93, 6.32, 15.01], [-7.54, 8.61, 15.02], [-3.95, 4.38, 15.1], [-1.35, 0.96, 16.44], [-0.86, 12.3, 16.51], [-3.95, 13.94, 16.52], [-2.08, 9.63, 16.6], [-4.83, 16.13, 16.68], [1.35, 11.76, 16.68], [-8.79, 7.81, 16.75], [-4.1, 7.49, 16.83], [2.6, 9.86, 16.84], [-7.93, 5.61, 16.91], [-3.83, 4.3, 18.25], [-1.74, 11.07, 18.33], [-1.01, 2.14, 18.35], [-6.68, 6.7, 18.48], [1.55, 8.75, 18.57], [-4.64, 13.13, 18.57], [0.49, 10.8, 18.66], [-5.18, 15.36, 18.8], [-4.45, 6.43, 18.81], [-2.35, 13.2, 18.89], [-4.44, 3.14, 20.19], [-8.79, 7.64, 20.36], [-2.09, 10.1, 20.4], [2.62, 9.7, 20.3], [-1.37, 1.37, 20.43], [-7.56, 5.71, 20.5], [-4.1, 7.9, 20.46], [-2.22, 3.57, 20.64], [-5.39, 5.18, 20.53], [-4.85, 16.52, 20.73], [-2.24, 13.19, 22.37], [1.35, 8.91, 22.03], [0.65, 11.18, 22.01], [-2.3, 6.21, 22.21], [-1.5, 10.9, 22.51], [-4.62, 6.46, 22.29], [-6.89, 6.93, 22.45], [-0.61, 2.0, 22.45], [-4.48, 12.99, 22.87], [-0.85, 8.73, 22.62], [-7.43, 5.54, 24.09], [-3.83, 8.02, 23.58], [2.66, 9.81, 23.5], [-5.37, 4.97, 23.74], [1.62, 11.72, 24.06], [-4.94, 16.25, 24.32], [-2.29, 3.46, 24.38], [-0.43, 10.9, 24.64], [-3.66, 14.38, 24.78], [-1.59, 1.26, 24.23], [1.45, 6.2, 36.17], [0.18, 8.74, 36.29], [-1.36, 8.19, 33.87], [1.47, 7.83, 33.9], [-0.06, 7.27, 31.57], [2.77, 6.9, 31.57], [1.14, 6.37, 29.23], [-0.01, 8.91, 29.21], [-1.61, 8.28, 27.15], [1.28, 7.95, 26.76], [-6.8, 12.04, 36.17], [-8.07, 14.58, 36.29], [2.76, 5.28, 33.87], [-6.78, 13.66, 33.9], [-8.31, 13.1, 31.57], [-5.47, 12.74, 31.57], [-7.04, 12.23, 29.3], [4.07, 6.01, 29.25], [2.53, 5.46, 27.09], [-7.05, 13.9, 27.04], [-2.67, 9.12, 36.17], [-3.94, 11.66, 36.29], [-5.49, 11.11, 33.87], [-2.65, 10.75, 33.9], [-4.19, 10.18, 31.57], [-1.35, 9.82, 31.57], [-2.9, 9.3, 29.32], [-4.17, 11.83, 29.14], [-5.74, 11.5, 26.66], [-2.94, 10.9, 26.9], [3.0, 8.39, 36.17], [1.73, 10.93, 36.29], [0.18, 10.38, 33.87], [3.02, 10.02, 33.9], [1.49, 9.46, 31.57], [4.32, 9.09, 31.57], [2.82, 8.48, 29.18], [1.48, 11.06, 29.24], [-0.18, 10.54, 26.43], [2.76, 10.16, 26.94], [-5.25, 14.22, 36.17], [-6.52, 16.76, 36.29], [4.31, 7.47, 33.87], [-5.23, 15.85, 33.9], [-6.76, 15.29, 31.57], [-3.93, 14.92, 31.57], [-5.42, 14.33, 29.32], [5.58, 8.19, 29.28], [4.32, 7.6, 26.25], [-5.51, 16.03, 27.21], [-1.13, 11.31, 36.17], [-2.4, 13.85, 36.29], [-3.94, 13.3, 33.87], [-1.11, 12.93, 33.9], [-2.64, 12.37, 31.57], [0.2, 12.01, 31.57], [-1.31, 11.42, 29.22], [-2.64, 14.01, 29.21], [-4.13, 13.61, 26.57], [-1.36, 13.1, 27.06], [-1.64, 1.83, 36.17], [-2.91, 4.37, 36.29], [-4.46, 3.82, 33.87], [-1.62, 3.45, 33.9], [-3.15, 2.89, 31.57], [-0.32, 2.53, 31.57], [-1.93, 2.04, 29.29], [-3.17, 4.54, 29.31], [-4.74, 4.02, 27.16], [-2.02, 3.61, 26.24], [-9.89, 7.66, 36.17], [-11.16, 10.2, 36.29], [-0.33, 0.9, 33.87], [-9.87, 9.29, 33.9], [-11.4, 8.73, 31.57], [-8.57, 8.36, 31.57], [-10.14, 7.84, 29.31], [0.99, 1.65, 29.22], [-0.6, 1.13, 27.15], [-10.08, 9.38, 26.85], [-5.77, 4.74, 36.17], [-7.04, 7.28, 36.29], [-8.58, 6.74, 33.87], [-5.75, 6.37, 33.9], [-7.28, 5.81, 31.57], [-4.44, 5.44, 31.57], [-6.03, 4.93, 29.32], [-7.27, 7.47, 29.17], [-8.88, 6.91, 26.92], [-6.0, 6.57, 26.92], [-0.09, 4.02, 36.17], [-1.37, 6.55, 36.29], [-2.91, 6.01, 33.87], [-0.08, 5.64, 33.9], [-1.61, 5.08, 31.57], [1.23, 4.72, 31.57], [-0.37, 4.18, 28.78], [-1.62, 6.71, 29.32], [-3.1, 6.14, 27.1], [-0.28, 5.79, 26.27], [-8.34, 9.85, 36.17], [-9.62, 12.39, 36.29], [1.21, 3.09, 33.87], [-8.33, 11.48, 33.9], [-9.86, 10.91, 31.57], [-7.02, 10.55, 31.57], [-8.54, 9.96, 29.27], [2.48, 3.81, 29.26], [1.21, 3.13, 26.2], [-8.54, 11.62, 27.15], [-4.22, 6.93, 36.17], [-5.49, 9.47, 36.29], [-7.04, 8.92, 33.87], [-4.2, 8.56, 33.9], [-5.73, 8.0, 31.57], [-2.9, 7.63, 31.57], [-4.43, 7.1, 29.32], [-5.74, 9.67, 29.17], [-7.31, 9.11, 26.29], [-4.43, 8.71, 27.04]], "largest_force_eV_per_A": 0.036}, "run_times": ["structure search with the learned potential PET-MAD and D3 (320 atoms): 824 s on 16 vCPUs (AMD EPYC).", "r²SCAN+rVV10 potentials and edges of a bulk crystal in our DFT code (40 atoms): 15 s on 16 vCPUs (AMD EPYC).", "HSE06 band edges of a bulk crystal in our DFT code (40 atoms): 206 s on 60 vCPUs (AMD EPYC).", "r²SCAN+rVV10 relaxation of a slab in our DFT code, 6 runs (200 to 320 atoms): 1,882 to 31,264 s each on 16 vCPUs (AMD EPYC, Intel Xeon).", "r²SCAN+rVV10 single point of a slab in our DFT code, 2 runs (320 atoms): 3,818 to 5,076 s each on 60 vCPUs (AMD EPYC, Intel Xeon).", "r²SCAN+rVV10 single point of a slab in our DFT code, 2 runs (200 atoms): 1,408 to 1,728 s each on 16 vCPUs (Intel Xeon).", "r²SCAN+rVV10 relaxation of a slab in our DFT code (120 atoms): 141 s on 16 vCPUs (AMD EPYC).", "r²SCAN+rVV10 single point of a slab in our DFT code (120 atoms): 75 s on 16 vCPUs (AMD EPYC)."]}